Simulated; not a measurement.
{"material": "R-3m B₁₃C₂(0001) on F-43m AlAs(110)", "family": "metals on semiconductors and insulators", "design": {"substrate": "AlAs", "film": "B13C2", "fit": 1}, "method": "One abrupt interface between two stoichiometric slabs in vacuum, at 0 K, with the film strained to the substrate. Indices are on the axes of each space group's standard setting. Each crystal was relaxed beforehand in r²SCAN+rVV10 in VASP. The learned potential PET-MAD ranked its faces and endings, and with D3 chose the arrangement, and but for magnetic metals and some other magnets set the film's thinning and inner displacements and each slab's far face, which DFT holds as they are. r²SCAN+rVV10 in our DFT code (PAW, 480 eV, dipole correction) relaxed up to 6 Å on each side of the interface, and the same atoms of each slab alone, for up to three pairs of endings. The values are those of the pair with the highest work of separation less the cost of its two cuts, which is the potential's less what the bare slabs gain in DFT. That pair's bare film is then compared, by its shape, with a table, made once beforehand, of the substrates that this library's calculations relaxed for the same cut of its face. Here the most like of them lies clearly above the lowest in a cell that tiles this one, of those with no more paired anions. So the film is also started from that lowest slab, strained to fit, and relaxed and run in the same way as the search's. It ends 0.15 J/m² lower, so the work of separation, the film's bare levels and the dipole are that film's. Band edges are those of the unstrained bulk crystals in HSE06, plus any spin–orbit shift, lined up by the atoms' potentials in each slab's middle, and followed to the interface along any field there. The spin–orbit shifts of AlAs are from r²SCAN in VASP.", "check_against_measurements": {"summary": "The barriers were compared with published measurements on 249 pairs, whatever face was measured and with a pair's two barriers related by its measured gap, and were 0.45 eV off for electrons and 0.53 for holes (root mean square), with the largest misses on wide gaps. Their differences between two substrates under one metal beat predicting none, though for electrons only narrowly without the gaps of over 5 eV, but those between two metals on one substrate didn't: they were 0.44 eV off against 0.38, though 70% of those measured at 0.2 eV or more had the right sign. The works were compared with those of 62 pairs, mostly from liquid drops on ceramics or glass and then raised by 28% (the median by which the solid metals' calculated surface energies exceed their liquids' measured surface tensions), and were 0.76 J/m² too high on average, most of all on nitrides, SiC and diamond, and their differences were worse than predicting none (1.04 against 0.54 J/m²). The dipole is unchecked. Where two metals' barriers were calculated to differ by 0.65 eV or more, the measured difference was typically a third of that, so a ranking of metals is the calculation's, and may not hold in real contacts. The 25 electron barriers that were calculated at 0.6 eV or less, with 1.5 eV or more for holes, were 0.5 eV too low on average. About a fifth of the library was added after this comparison: most of its magnets, ordered alloys and semimetals, every crystal of over 24 atoms, and those with Pr, Nd or a noble gas. Eleven electron barriers with those metals, seven of them Cr's, were then 0.77 eV off, or 0.43 without Cr on BN, which was 2.2 eV too low. Three more were stopped unfinished.", "properties": {"electron barrier": {"bar": "missed, with an error in a change of substrate of 0.63 eV, against a bar of 0.40 and 1.31 for predicting no change", "least_change_taken_as_resolved": "0.65 eV"}, "hole barrier": {"bar": "missed, with an error in a change of substrate of 0.80 eV, against a bar of 0.40 and 1.71 for predicting no change", "least_change_taken_as_resolved": "0.8 eV"}}, "failed": {"a barrier's change between two metals on one substrate": "an error of 0.44 eV, against a bar of 0.40 and 0.38 for predicting no change", "work of separation": "an error in a change of 1.04 J/m², against a bar of 0.45 and 0.54 for predicting no change"}}, "known_limit": "Against measurements of liquid metals on crystals with a gap, this method's works of separation did worse than predicting no change. They are those of ideal, clean faces, and can be many times the measured ones, above all on diamond, SiC and nitrides. Our DFT code often warns that a k-mesh, which is shifted off Γ, lacks the crystal's symmetry. For 107 bulk crystals with that warning, the HSE06 gaps were within 0.1 eV of VASP's. Its effect on the slabs is untested.", "warnings": ["Nothing tests how far the two crystals would react in time, or whether this interface could be grown. Other faces, endings or oxygen contents can give very different values."], "caution": "Some of these results are doubtful; see the notes after them.", "substrate": {"formula": "AlAs", "space_group": "F-43m", "lattice_lengths_A": [5.667, 5.667, 5.667], "face": "(110)", "cells_in_the_ending": 1, "outer_planes_before_relaxing": "AlAs, AlAs at 2.0 Å", "on_the_relaxed_bare_face": "each element's outermost atom lies at a depth of 0.0 Å for As and 0.7 Å for Al", "hse06_gap_eV": 1.98, "r2scan_rvv10_gap_without_spin_orbit_coupling_eV": 1.76, "spin_orbit_coupling_included": true, "bare_ionisation_energy_eV": 5.74, "bare_electron_affinity_eV": 3.76}, "film": {"formula": "B13C2", "space_group": "R-3m", "lattice_lengths_A": [5.644, 5.644, 12.078], "face": "(0001)", "cells_in_the_ending": 1, "outer_planes_before_relaxing": "B, B₃ at 0.6 Å, B₃C at 1.6 Å, B₃C at 2.4 Å", "on_the_relaxed_bare_face": "each element's outermost atom lies at a depth of 0.0 Å for B and 0.9 Å for C", "note": "The lattice lengths are the unstrained crystal's, and the bare levels the strained film's.", "bare_work_function_eV": 4.9}, "fit": "4 cells of B₁₃C₂(0001) on 5 of AlAs(110), with [11-20] along [001], in 113.6 Å² and 270 atoms; the film is strained by +2.5% and +0.4% in the plane and −0.4% along its normal", "values": {"electron_barrier_eV": 0.99, "hole_barrier_eV": 0.99, "work_of_separation_J_per_m2": 1.63, "shortest_distance_across_A": 2.03, "interface_dipole_eV": 0.14}, "standard_errors": {}, "definitions": {"electron_barrier_eV": "The substrate's conduction edge less the Fermi level.", "hole_barrier_eV": "The Fermi level less the substrate's valence edge.", "work_of_separation_J_per_m2": "The energy to part the interface into two relaxed slabs, with the film still strained.", "shortest_distance_across_A": "The shortest distance between an atom of the substrate and one of the film.", "interface_dipole_eV": "How far joining raises the film's levels against the substrate's, from where a common vacuum level puts them."}, "search": ["the learned potential PET-MAD, with D3's dispersion, relaxed 30 placings of 3 pairs of endings, and has a work of separation of 1.77 J/m² for this one, against its own bare slabs", "AlAs ends, before relaxing and in one cell of its face, in AlAs, AlAs at 2.0 Å", "B₁₃C₂ ends, before relaxing and in one cell of its face, in B, B₃ at 0.6 Å, B₃C at 1.6 Å, B₃C at 2.4 Å"], "other_endings": ["with B₁₃C₂ ending in B₃, B₃C at 1.0 Å, B₃C at 1.7 Å, B₃ at 2.7 Å, the search's own cells rank 0.20 J/m² behind in the same DFT, and that pair was taken no further", "with B₁₃C₂ ending in B₃, B at 0.6 Å, B₃ at 1.3 Å, B₃C at 2.3 Å, the search's own cells rank 0.41 J/m² behind in the same DFT, and that pair was taken no further"], "bonding": "shortest distance across 2.03 Å (B–As, the film's atom first); contacts within 1.17 times their covalent radii and 0.7 Å of both atoms' shortest: B–As 5.3 per nm² at 2.03–2.35 Å, B–Al 5.3 per nm² at 2.03–2.29 Å", "structure": {"cell_A": [[0.0, 5.667, 0.0], [-20.037, 0.0, 0.0], [0.0, 0.0, 43.2]], "symbols": "Al As Al As Al As Al As Al As Al As Al As Al As Al As Al As Al As Al As Al As Al As Al As Al As Al As Al As Al As Al As Al As Al As Al As Al As Al As Al As Al As Al As Al As Al As Al As Al As Al As Al As Al As Al As Al As Al As Al As Al As Al As Al As Al As Al As Al As B B B C B B B B B B C B B B B B B B C B B B B B B C B B B B B B B C B B B B B B C B B B B B B B C B B B B B B C B B B B B B B C B B B B B B C B B B B B B B C B B B B B B C B B B B B B B C B B B B B B C B B B B B B B C B B B B B B C B B B B B B B C B B B B B B C B B B B B B B C B B B B B B C B B B B B B B C B B B B B B C B B B B B B B C B B B B B B C B B B B", "substrate_atoms": 90, "positions_from_the_learned_potential_A": [[-16.03, 5.24, 7.87], [-14.03, 4.08, 7.19], [-14.02, 2.85, 9.31], [-16.03, 1.43, 9.43], [-16.03, 5.65, 11.43], [-14.02, 4.22, 11.39], [-14.03, 2.83, 13.41], [-16.03, 1.42, 13.41], [-16.03, 0.0, 15.42], [-14.03, 4.25, 15.42], [-14.03, 2.83, 17.42], [-16.03, 1.42, 17.42], [-16.07, 0.01, 19.44], [-14.04, 4.28, 19.35], [-13.98, 2.7, 21.19], [-16.03, 1.48, 21.39], [-15.65, 0.24, 23.47], [-14.09, 3.99, 23.18], [-12.03, 5.24, 7.87], [-10.02, 4.08, 7.19], [-10.02, 2.85, 9.31], [-12.02, 1.43, 9.43], [-12.02, 5.65, 11.43], [-10.02, 4.22, 11.39], [-10.02, 2.83, 13.41], [-12.02, 1.42, 13.41], [-12.02, 0.0, 15.42], [-10.02, 4.25, 15.42], [-10.02, 2.83, 17.42], [-12.02, 1.42, 17.42], [-11.99, 5.59, 19.37], [-10.02, 4.14, 19.46], [-10.04, 2.6, 21.43], [-12.06, 1.22, 21.41], [-12.02, 5.31, 23.33], [-10.02, 4.04, 23.33], [-8.02, 5.24, 7.87], [-6.01, 4.08, 7.19], [-6.01, 2.85, 9.31], [-8.02, 1.43, 9.43], [-8.01, 5.65, 11.43], [-6.01, 4.22, 11.39], [-6.01, 2.83, 13.41], [-8.01, 1.42, 13.41], [-8.01, 0.0, 15.42], [-6.01, 4.25, 15.42], [-6.01, 2.83, 17.42], [-8.01, 1.42, 17.42], [-8.06, 5.61, 19.41], [-6.01, 4.29, 19.34], [-6.06, 2.69, 21.16], [-8.02, 1.28, 21.45], [-7.96, 5.38, 23.39], [-5.94, 4.14, 22.98], [-4.01, 5.24, 7.87], [-2.01, 4.08, 7.19], [-2.0, 2.85, 9.31], [-4.01, 1.43, 9.43], [-4.01, 5.65, 11.43], [-2.0, 4.22, 11.39], [-2.0, 2.83, 13.41], [-4.01, 1.42, 13.41], [-4.01, 0.0, 15.42], [-2.0, 4.25, 15.42], [-2.0, 2.83, 17.42], [-4.01, 1.42, 17.42], [-3.95, 5.65, 19.39], [-1.95, 4.29, 19.47], [-2.06, 3.0, 21.6], [-3.98, 1.5, 21.28], [-4.27, 0.18, 23.27], [-2.09, 4.61, 23.58], [-0.0, 5.24, 7.87], [-18.04, 4.08, 7.19], [-18.03, 2.85, 9.31], [-0.0, 1.43, 9.43], [-20.04, 5.65, 11.43], [-18.03, 4.22, 11.39], [-18.03, 2.83, 13.41], [0.0, 1.42, 13.41], [0.0, 0.0, 15.42], [-18.03, 4.25, 15.42], [-18.03, 2.83, 17.42], [-20.04, 1.42, 17.42], [-20.03, 0.13, 19.52], [-18.07, 4.28, 19.46], [-17.98, 3.02, 21.59], [-0.01, 1.65, 21.52], [-20.02, 0.24, 23.54], [-17.85, 4.78, 23.4], [-15.99, 0.76, 36.01], [-17.4, 5.62, 36.0], [-17.4, 1.58, 35.99], [-0.22, 0.76, 35.23], [-18.69, 0.76, 35.11], [-16.05, 2.27, 35.11], [-16.04, 4.93, 35.11], [-0.17, 3.6, 34.48], [-17.81, 4.94, 34.48], [-17.81, 2.25, 34.46], [-18.62, 3.6, 34.17], [-18.0, 0.76, 33.42], [-16.39, 1.68, 33.42], [-16.39, 5.51, 33.42], [-18.61, 3.61, 32.73], [-19.19, 0.76, 32.12], [-15.78, 2.68, 32.12], [-15.78, 4.51, 32.12], [-18.57, 3.59, 31.31], [-16.96, 3.59, 31.04], [-19.4, 2.22, 31.04], [-19.41, 4.97, 31.05], [-18.55, 0.77, 30.44], [-16.11, 2.13, 30.44], [-16.1, 5.05, 30.44], [-16.94, 0.76, 30.17], [-16.3, 3.6, 29.37], [-19.72, 1.66, 29.41], [-19.7, 5.52, 29.36], [-16.88, 0.63, 28.75], [-17.46, 3.55, 28.04], [-19.07, 2.67, 28.18], [-19.08, 4.49, 28.04], [-16.84, 0.64, 27.3], [-15.24, 0.74, 26.99], [-17.68, 4.95, 26.9], [-17.64, 2.03, 27.11], [-16.8, 3.46, 26.32], [-19.42, 2.01, 26.64], [-19.43, 4.96, 26.31], [-0.16, 0.71, 25.97], [-19.61, 3.38, 25.47], [-18.08, 4.22, 25.33], [-18.11, 2.5, 25.48], [-19.53, 1.81, 24.94], [-10.98, 3.6, 36.01], [-12.39, 2.78, 36.0], [-12.39, 4.41, 35.99], [-15.24, 3.6, 35.23], [-13.68, 3.6, 35.11], [-11.04, 5.1, 35.11], [-11.04, 2.09, 35.11], [-15.19, 0.76, 34.48], [-12.8, 2.11, 34.48], [-12.8, 5.08, 34.46], [-13.61, 0.77, 34.17], [-12.99, 3.6, 33.42], [-11.38, 4.52, 33.42], [-11.38, 2.67, 33.42], [-13.6, 0.78, 32.73], [-14.18, 3.6, 32.12], [-10.78, 5.51, 32.12], [-10.77, 1.68, 32.12], [-13.56, 0.76, 31.31], [-11.95, 0.76, 31.04], [-14.39, 5.06, 31.04], [-14.4, 2.13, 31.05], [-13.54, 3.6, 30.44], [-11.1, 4.96, 30.44], [-11.09, 2.22, 30.44], [-11.93, 3.59, 30.17], [-11.3, 0.76, 29.42], [-14.71, 4.5, 29.37], [-14.74, 2.68, 29.41], [-11.8, 3.68, 28.76], [-12.52, 0.78, 28.19], [-14.1, 5.5, 28.06], [-14.09, 1.65, 28.19], [-11.83, 3.67, 27.31], [-10.24, 3.66, 26.9], [-12.69, 2.29, 27.22], [-12.71, 4.99, 27.04], [-11.81, 0.85, 26.66], [-14.41, 4.96, 26.35], [-14.39, 2.29, 26.6], [-15.17, 3.55, 26.04], [-14.51, 0.92, 25.32], [-12.95, 1.81, 25.48], [-12.95, 0.06, 25.43], [-14.44, 2.82, 24.83], [-5.97, 0.76, 36.01], [-7.38, 5.62, 36.0], [-7.38, 1.58, 35.99], [-10.23, 0.76, 35.23], [-8.67, 0.76, 35.11], [-6.03, 2.27, 35.11], [-6.03, 4.93, 35.11], [-10.18, 3.6, 34.48], [-7.79, 4.94, 34.48], [-7.79, 2.25, 34.46], [-8.6, 3.6, 34.17], [-7.98, 0.76, 33.42], [-6.37, 1.68, 33.42], [-6.37, 5.51, 33.42], [-8.59, 3.61, 32.73], [-9.17, 0.76, 32.12], [-5.77, 2.68, 32.12], [-5.76, 4.51, 32.12], [-8.55, 3.59, 31.31], [-6.94, 3.59, 31.04], [-9.38, 2.22, 31.04], [-9.39, 4.97, 31.05], [-8.53, 0.77, 30.44], [-6.09, 2.13, 30.44], [-6.09, 5.05, 30.44], [-6.92, 0.76, 30.17], [-6.3, 3.6, 29.39], [-9.72, 1.69, 29.35], [-9.73, 5.53, 29.37], [-6.82, 0.85, 28.75], [-7.55, 3.66, 28.16], [-9.11, 2.71, 28.01], [-9.13, 4.57, 28.03], [-6.83, 0.85, 27.31], [-5.25, 0.76, 26.9], [-7.72, 5.18, 27.1], [-7.71, 2.2, 27.03], [-6.82, 3.72, 26.56], [-9.38, 2.19, 26.27], [-9.43, 5.17, 26.33], [-10.29, 0.86, 25.97], [-9.43, 3.68, 25.28], [-7.96, 4.64, 25.46], [-7.88, 2.85, 25.4], [-11.5, 0.98, 24.98], [-0.96, 3.6, 36.01], [-2.37, 2.78, 36.0], [-2.37, 4.41, 35.99], [-5.23, 3.6, 35.23], [-3.66, 3.6, 35.11], [-1.02, 5.1, 35.11], [-1.02, 2.09, 35.11], [-5.18, 0.76, 34.48], [-2.78, 2.11, 34.48], [-2.78, 5.08, 34.46], [-3.6, 0.77, 34.17], [-2.97, 3.6, 33.42], [-1.37, 4.52, 33.42], [-1.36, 2.67, 33.42], [-3.58, 0.78, 32.73], [-4.16, 3.6, 32.12], [-0.76, 5.51, 32.12], [-0.75, 1.68, 32.12], [-3.54, 0.76, 31.31], [-1.93, 0.76, 31.04], [-4.37, 5.06, 31.04], [-4.38, 2.13, 31.05], [-3.52, 3.6, 30.44], [-1.08, 4.96, 30.44], [-1.08, 2.22, 30.44], [-1.91, 3.59, 30.17], [-1.27, 0.76, 29.36], [-4.7, 4.51, 29.35], [-4.7, 2.67, 29.35], [-1.89, 3.61, 28.76], [-2.47, 0.73, 28.02], [-4.08, 5.5, 27.98], [-4.08, 1.65, 28.01], [-1.85, 3.57, 27.32], [-0.24, 3.57, 27.09], [-2.66, 2.23, 27.0], [-2.67, 4.92, 26.99], [-1.75, 0.72, 26.32], [-4.42, 4.9, 26.28], [-4.44, 2.24, 26.32], [-5.29, 3.57, 26.02], [-4.48, 0.74, 25.28], [-3.05, 1.53, 25.51], [-2.96, 5.45, 25.35], [-6.35, 3.4, 24.82]], "relaxed_positions_A": [[-16.03, 5.24, 7.87], [-14.03, 4.08, 7.19], [-14.02, 2.85, 9.31], [-16.03, 1.43, 9.43], [-16.03, 5.65, 11.43], [-14.02, 4.22, 11.39], [-14.03, 2.83, 13.41], [-16.03, 1.42, 13.41], [-16.03, 0.0, 15.42], [-14.03, 4.25, 15.42], [-14.03, 2.83, 17.42], [-16.03, 1.42, 17.42], [-16.06, 0.01, 19.42], [-14.02, 4.29, 19.34], [-13.97, 2.72, 21.18], [-16.02, 1.49, 21.36], [-15.62, 0.34, 23.49], [-14.15, 4.03, 23.16], [-12.03, 5.24, 7.87], [-10.02, 4.08, 7.19], [-10.02, 2.85, 9.31], [-12.02, 1.43, 9.43], [-12.02, 5.65, 11.43], [-10.02, 4.22, 11.39], [-10.02, 2.83, 13.41], [-12.02, 1.42, 13.41], [-12.02, 0.0, 15.42], [-10.02, 4.25, 15.42], [-10.02, 2.83, 17.42], [-12.02, 1.42, 17.42], [-11.99, 5.61, 19.39], [-10.02, 4.14, 19.47], [-10.05, 2.61, 21.45], [-12.06, 1.22, 21.44], [-12.09, 5.32, 23.41], [-10.07, 4.05, 23.35], [-8.02, 5.24, 7.87], [-6.01, 4.08, 7.19], [-6.01, 2.85, 9.31], [-8.02, 1.43, 9.43], [-8.01, 5.65, 11.43], [-6.01, 4.22, 11.39], [-6.01, 2.83, 13.41], [-8.01, 1.42, 13.41], [-8.01, 0.0, 15.42], [-6.01, 4.25, 15.42], [-6.01, 2.83, 17.42], [-8.01, 1.42, 17.42], [-8.05, 5.6, 19.42], [-5.98, 4.28, 19.36], [-5.99, 2.64, 21.14], [-7.99, 1.28, 21.45], [-8.03, 5.42, 23.42], [-6.0, 4.05, 23.02], [-4.01, 5.24, 7.87], [-2.01, 4.08, 7.19], [-2.0, 2.85, 9.31], [-4.01, 1.43, 9.43], [-4.01, 5.65, 11.43], [-2.0, 4.22, 11.39], [-2.0, 2.83, 13.41], [-4.01, 1.42, 13.41], [-4.01, 0.0, 15.42], [-2.0, 4.25, 15.42], [-2.0, 2.83, 17.42], [-4.01, 1.42, 17.42], [-3.93, 5.66, 19.41], [-1.96, 4.27, 19.51], [-1.98, 3.07, 21.71], [-3.87, 1.45, 21.39], [-4.71, 0.35, 23.35], [-1.61, 4.28, 24.04], [-0.0, 5.24, 7.87], [-18.04, 4.08, 7.19], [-18.03, 2.85, 9.31], [-0.0, 1.43, 9.43], [-20.04, 5.65, 11.43], [-18.03, 4.22, 11.39], [-18.03, 2.83, 13.41], [0.0, 1.42, 13.41], [0.0, 0.0, 15.42], [-18.03, 4.25, 15.42], [-18.03, 2.83, 17.42], [-20.04, 1.42, 17.42], [-20.03, 0.1, 19.48], [-18.05, 4.29, 19.45], [-17.93, 3.04, 21.58], [0.01, 1.7, 21.42], [-19.93, 0.31, 23.36], [-17.8, 4.85, 23.37], [-16.09, 0.91, 36.04], [-17.5, 5.76, 36.03], [-17.5, 1.72, 36.02], [-0.31, 0.91, 35.25], [-18.78, 0.9, 35.14], [-16.14, 2.41, 35.14], [-16.14, 5.07, 35.14], [-0.26, 3.74, 34.51], [-17.9, 5.09, 34.5], [-17.9, 2.39, 34.49], [-18.72, 3.74, 34.2], [-18.1, 0.9, 33.45], [-16.49, 1.82, 33.45], [-16.49, 5.65, 33.45], [-18.71, 3.75, 32.76], [-19.29, 0.9, 32.15], [-15.88, 2.82, 32.15], [-15.88, 4.65, 32.14], [-18.66, 3.73, 31.34], [-17.05, 3.73, 31.07], [-19.49, 2.36, 31.07], [-19.5, 5.11, 31.08], [-18.65, 0.91, 30.47], [-16.21, 2.27, 30.47], [-16.2, 5.2, 30.47], [-17.04, 0.9, 30.2], [-16.4, 3.73, 29.39], [-19.82, 1.81, 29.42], [-19.81, 5.65, 29.4], [-16.99, 0.85, 28.77], [-17.56, 3.72, 28.08], [-19.18, 2.82, 28.18], [-19.19, 4.64, 28.09], [-16.98, 0.85, 27.29], [-15.35, 0.9, 26.99], [-17.8, 5.14, 26.95], [-17.79, 2.24, 27.09], [-16.94, 3.66, 26.35], [-19.6, 2.24, 26.59], [-19.53, 5.17, 26.41], [-0.29, 0.88, 26.1], [-19.89, 3.71, 25.46], [-18.26, 4.44, 25.33], [-18.33, 2.75, 25.43], [-19.44, 1.62, 25.01], [-11.08, 3.74, 36.04], [-12.49, 2.93, 36.03], [-12.49, 4.55, 36.02], [-15.34, 3.74, 35.25], [-13.78, 3.74, 35.14], [-11.13, 5.24, 35.14], [-11.13, 2.23, 35.14], [-15.29, 0.9, 34.51], [-12.89, 2.25, 34.5], [-12.9, 5.23, 34.49], [-13.71, 0.91, 34.2], [-13.09, 3.74, 33.45], [-11.48, 4.66, 33.45], [-11.48, 2.81, 33.45], [-13.7, 0.92, 32.76], [-14.28, 3.74, 32.15], [-10.87, 5.65, 32.15], [-10.87, 1.82, 32.14], [-13.66, 0.9, 31.34], [-12.04, 0.9, 31.07], [-14.48, 5.2, 31.07], [-14.49, 2.27, 31.08], [-13.64, 3.74, 30.47], [-11.2, 5.11, 30.47], [-11.19, 2.36, 30.47], [-12.03, 3.73, 30.2], [-11.4, 0.9, 29.41], [-14.82, 4.64, 29.39], [-14.83, 2.82, 29.41], [-11.96, 3.78, 28.77], [-12.62, 0.91, 28.2], [-14.22, 5.63, 28.09], [-14.2, 1.82, 28.18], [-11.94, 3.79, 27.32], [-10.35, 3.77, 26.95], [-12.82, 2.41, 27.18], [-12.82, 5.12, 27.04], [-11.94, 0.97, 26.63], [-14.52, 5.1, 26.35], [-14.5, 2.44, 26.56], [-15.32, 3.71, 26.0], [-14.61, 1.04, 25.33], [-13.03, 1.94, 25.48], [-13.05, 0.17, 25.43], [-14.62, 2.95, 24.82], [-6.07, 0.91, 36.04], [-7.48, 5.76, 36.03], [-7.48, 1.72, 36.02], [-10.33, 0.91, 35.25], [-8.77, 0.9, 35.14], [-6.12, 2.41, 35.14], [-6.12, 5.07, 35.14], [-10.28, 3.74, 34.51], [-7.89, 5.09, 34.5], [-7.89, 2.39, 34.49], [-8.7, 3.74, 34.2], [-8.08, 0.9, 33.45], [-6.47, 1.82, 33.45], [-6.47, 5.65, 33.45], [-8.69, 3.75, 32.76], [-9.27, 0.9, 32.15], [-5.86, 2.82, 32.15], [-5.86, 4.65, 32.14], [-8.65, 3.73, 31.34], [-7.04, 3.73, 31.07], [-9.48, 2.36, 31.07], [-9.48, 5.11, 31.08], [-8.63, 0.91, 30.47], [-6.19, 2.27, 30.47], [-6.18, 5.2, 30.47], [-7.02, 0.9, 30.2], [-6.38, 3.74, 29.4], [-9.82, 1.82, 29.38], [-9.81, 5.68, 29.42], [-6.93, 0.94, 28.78], [-7.67, 3.79, 28.21], [-9.24, 2.83, 28.07], [-9.22, 4.69, 28.05], [-6.93, 0.97, 27.33], [-5.33, 0.89, 26.97], [-7.83, 5.31, 27.09], [-7.81, 2.3, 27.09], [-6.87, 3.83, 26.61], [-9.5, 2.3, 26.33], [-9.55, 5.3, 26.36], [-10.38, 0.99, 25.97], [-9.53, 3.8, 25.34], [-8.07, 4.82, 25.46], [-8.0, 3.0, 25.48], [-11.6, 1.16, 24.96], [-1.06, 3.74, 36.04], [-2.47, 2.93, 36.03], [-2.47, 4.55, 36.02], [-5.32, 3.74, 35.25], [-3.76, 3.74, 35.14], [-1.11, 5.24, 35.14], [-1.11, 2.23, 35.14], [-5.27, 0.9, 34.51], [-2.88, 2.25, 34.5], [-2.88, 5.23, 34.49], [-3.69, 0.91, 34.2], [-3.07, 3.74, 33.45], [-1.46, 4.66, 33.45], [-1.46, 2.81, 33.45], [-3.68, 0.92, 32.76], [-4.26, 3.74, 32.15], [-0.85, 5.65, 32.15], [-0.85, 1.82, 32.14], [-3.64, 0.9, 31.34], [-2.03, 0.9, 31.07], [-4.47, 5.2, 31.07], [-4.47, 2.27, 31.08], [-3.62, 3.74, 30.47], [-1.18, 5.11, 30.47], [-1.17, 2.36, 30.47], [-2.01, 3.73, 30.2], [-1.37, 0.9, 29.39], [-4.8, 4.65, 29.38], [-4.8, 2.82, 29.38], [-2.0, 3.73, 28.79], [-2.57, 0.88, 28.09], [-4.17, 5.65, 28.05], [-4.19, 1.81, 28.07], [-1.97, 3.73, 27.35], [-0.38, 3.75, 27.11], [-2.77, 2.37, 27.04], [-2.78, 5.08, 27.04], [-1.87, 0.88, 26.39], [-4.49, 5.05, 26.35], [-4.5, 2.37, 26.36], [-5.36, 3.73, 26.08], [-4.57, 0.87, 25.31], [-3.12, 1.67, 25.53], [-3.01, 5.6, 25.38], [-6.4, 3.48, 24.92]], "largest_force_eV_per_A": 0.103}, "notes_on_the_results": {"warnings": ["The joined cell has rearranged, moving an atom of B in B₁₃C₂ by 1.3 Å, and another search could end elsewhere.", "Alone, the slab of B₁₃C₂ has rearranged, moving an atom of B by 1.2 Å. Its bare levels are that slab's, and the work is measured against it.", "The joined cell is the search's own, and wasn't started again from the lower bare film, so it may not be the lowest. A lower one would have a higher work, and could have another line-up and dipole.", "The comparison with measurements had each search's own bare slabs and joined cell, so it doesn't test a work that is found this way."]}, "run_times": ["structure search with the learned potential PET-MAD and D3 (270 atoms): 1,249 s on 16 vCPUs (AMD EPYC).", "r²SCAN+rVV10 potentials and edges of a bulk crystal in our DFT code (2 atoms): 4 s on 16 vCPUs (AMD EPYC).", "HSE06 band edges of a bulk crystal in our DFT code (2 atoms): 6 s on 16 vCPUs (AMD EPYC).", "r²SCAN+rVV10 relaxation of a slab in our DFT code, 7 runs (90 to 270 atoms): 66 to 3,269 s each on 16 vCPUs (AMD EPYC, Intel Xeon).", "r²SCAN+rVV10 single point of a slab in our DFT code, 7 runs (90 to 270 atoms): 86 to 920 s each on 16 vCPUs (AMD EPYC, Intel Xeon).", "r²SCAN+rVV10 relaxation of the film that starts from the table's slab in our DFT code (180 atoms): 1,833 s on 16 vCPUs (Intel Xeon).", "r²SCAN+rVV10 single point of the film that starts from the table's slab in our DFT code (180 atoms): 260 s on 16 vCPUs (Intel Xeon).", "HSE06 band edges of AlAs, at listed points and over the zone, in our DFT code (2 atoms): 8 s on 16 vCPUs (AMD EPYC)."]}